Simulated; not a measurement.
{"formula": "Mg2Rh12P7", "space_group": "P-6", "property": "orbital make-up of the electronic states", "method": {"name": "r²SCAN, with Löwdin's projections of the states", "program": "our DFT code", "known_error": "In our tests on 61 crystals, our DFT code and VASP agreed within 0.05 eV on a centre and 1 point on a share nine times in ten, but another choice of orbitals often changes a share by 10 to 60% of itself, and typically moves a centre by 0.1 eV, or by 0.3 for an early metal's d and 0.7 for a metal's p."}, "notes": ["Our DFT code projects the states on free atoms' orbitals, made orthogonal by Löwdin's method, and our own script averages over energy, so counts and shares are approximate.", "A shell's centre is the mean energy of the middle 80% of its filled states, over all its element's atoms, and its marks are the means around their 10% and 90% points. Its count includes its share of the bonds, so a formally empty shell has one too.", "Energies are from the Fermi level, and states are counted down to −12 eV, or −17 for P 3p. A shell may have gaps between its marks, so its centre is a mean and needn't be a level. Weight in a distant band can pull a mark far out, and the centre too.", "Densities of states are of both spins, and are converged to about 5%, except beside narrow peaks and in dips. Those at the Fermi level are averaged over about 0.1 eV, so beside a steep edge they take in its tail.", "The rest of the states lies in shells that aren't named, such as most elements' outer s, or in no orbital, as between the atoms. Most metals' empty p shells aren't projected on, so their neighbours' counts and shares take in part of that weight."], "values": {"filled_shells": {"Rh 4d": {"electrons_per_atom": 8.2, "centre_eV": -3.29, "lower_mark_eV": -6.2, "upper_mark_eV": -1.2}, "P 3p": {"electrons_per_atom": 3.5, "centre_eV": -5.66, "lower_mark_eV": -7.4, "upper_mark_eV": -2.0}}, "states_at_the_fermi_level_per_eV_per_atom": 0.39, "mean_states_per_eV_per_atom_in_ranges_from_the_fermi_level": {"−1.5 to 0 eV": 0.54, "−0.3 to 0 eV": 0.43, "0 to 0.3 eV": 0.31, "0 to 1.5 eV": 0.39}, "shares_at_the_fermi_level_percent": {"Rh 4d": 75, "P 3p": 16, "the rest": 10}, "states_at_the_fermi_level_per_eV_per_atom_of_its_element": {"Rh 4d": 0.51, "P 3p": 0.19}}, "structure": {"cell": {"a": 9.61, "c": 3.665}, "sites": [["Mg", "1a", 0, 0, 0], ["Mg", "1d", "1/3", "2/3", 0.5], ["Rh", "3j", 0.1244, 0.4114, 0], ["Rh", "3j", 0.3983, 0.2146, 0], ["Rh", "3k", 0.0473, 0.79, 0.5], ["Rh", "3k", 0.5224, 0.0743, 0.5], ["P", "1e", "2/3", "1/3", 0], ["P", "3j", 0.0707, 0.6215, 0], ["P", "3k", 0.2628, 0.0424, 0.5]], "relaxed_in": "r²SCAN", "starting_structure": "a guess, made by putting other elements into another crystal's structure, and relaxing or resizing it with learned potentials"}, "ground_state": {"method": "r²SCAN", "program": "our DFT code", "energy_above_hull_meV_per_atom": 32, "magnetic_order": "none"}, "notes_on_the_results": {"notes": ["Within 1.5 eV of the Fermi level the density of states, per eV and atom and averaged over about 0.1 eV, is highest (1.07) at the lower end of that range. Within 1.5 eV of the Fermi level it is lowest (0.21) at −0.35 eV."]}, "run_times": {"this_property": ["Our DFT code, r²SCAN single point with density of states (21 atoms, 250 k-points, 1,152-point k-mesh for the density of states): 89 s on 16 vCPUs (Intel Xeon)."]}}